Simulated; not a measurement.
{"formula": "LiRaYS3", "space_group": "Cmcm", "property": "effective masses", "method": {"name": "r²SCAN without spin–orbit coupling or phonons, as the bare bands' conductivity masses, averaged over each edge's carriers at 300 K", "program": "The DFT code and BoltzTraP2 26.3.1", "known_error": "In our tests against HSE06 with spin–orbit coupling, r²SCAN's mean masses were 8% off for the electrons of 12 semiconductors and 13% off for the holes of nine, which were mostly too light."}, "notes": ["A carrier's mass is the harmonic mean over directions.", "The distance to the next band is the least at one k-point, among the states within 0.1 eV of the edge.", "Spin–orbit coupling on its heavy atoms can change the masses markedly.", "Coordinates of k are in the reciprocal axes of the conventional cell.", "The remaining notes are on the crystal's structure and ground state.", "Nearly all the compounds of Ra from which the hull is built are copies of like elements' compounds, so a missing competing phase is likelier than usual.", "The gap in r²SCAN is typically 20 to 30% too narrow, by our tests."], "values": {"electron_mass_mₑ": 0.5, "electron_masses_by_direction_mₑ": {"along a": 0.32, "along b": 0.6, "along c": 0.83}, "electron_density_of_states_mass_mₑ": 0.53, "effective_density_of_conduction_states_at_300_K_per_cm3": 9.8e+18, "conduction_bottom_at": "zone-boundary point k = (0, 1, 0)", "distance_to_the_next_conduction_band_eV": 0.65, "hole_mass_mₑ": 1.1, "hole_masses_by_direction_mₑ": {"along c": 0.75, "along a": 1.3, "along b": 1.3}, "hole_density_of_states_mass_mₑ": 1.4, "effective_density_of_valence_states_at_300_K_per_cm3": 4.1e+19, "valence_top_at": "Γ", "distance_to_the_next_valence_band_eV": 0.0}, "structure": {"cell": {"a": 4.132, "b": 13.813, "c": 10.338}, "sites": [["Li", "4c", 0, 0.4688, 0.25], ["Ra", "4c", 0, 0.7431, 0.25], ["Y", "4a", 0, 0, 0], ["S", "4c", 0, 0.0608, 0.25], ["S", "8f", 0, 0.3724, 0.0583]], "relaxed_in": "r²SCAN", "starting_structure": "a guess, made by putting other elements into another crystal's structure, with its cell estimated from like compounds, by learned potentials and a fit to DFT's volumes"}, "ground_state": {"method": "r²SCAN", "program": "dft", "energy_above_hull_meV_per_atom": 0, "magnetic_order": "none"}, "run_times": {"this_property": ["r²SCAN single point with band energies (12 atoms, 48 k-points, bands at 42 k-points): 27 s on 4 vCPUs (Intel Xeon).", "r²SCAN single point with band energies, 5 runs (12 atoms, 48 k-points): from 13 s (bands at 170 k-points) to 29 s (bands at 320 k-points) on 16 vCPUs, summing to 1.9 min.", "BoltzTraP2, band interpolation and Boltzmann transport (12 atoms, 7 bands, 614 irreducible k-points): 14 s on 4 vCPUs (AMD EPYC).", "Together these used 33 vCPU-minutes."]}}